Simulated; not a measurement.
{"property": "how strain changes a point defect's energies", "host": "rutile SnO2", "formula": "SnO2", "defect": "Al on a site of Sn paired with a vacancy of O", "symbol": "Al_Sn–v_O", "method": "Plane-wave PAW DFT, in a supercell of 120 sites with one k-point away from Γ, Gaussian smearing of 0.01 eV and no symmetry, at 0 K and without vibrations, dispersion or spin–orbit coupling. Each charge starts from its own lowest site, structure and spin, which a search of many sites, rebonded shapes and random moves had found in r²SCAN and HSE06, without strain and with an older build. HSE06 relaxed the atoms to 0.005 eV/Å without strain, and to 0.01 at each strain of the series. DD-r²SCAN, r²SCAN and HSEsol each moved the atoms again, without strain. Each method has its own lattice and elastic constants, and its cutoff's middle is 510 eV in HSE06, 570 eV in DD-r²SCAN, 570 eV in r²SCAN and 570 eV in HSEsol. DD-r²SCAN is a dielectric-dependent global hybrid on r²SCAN, whose 24.3% of exact exchange is the inverse of r²SCAN's optical permittivity. G₀W₀ gives only the slope of the host's gap, on r²SCAN's orbitals and lattice and among 4×4×4 k-points, and warned that its gap or screening isn't converged. Each relaxed cell was searched for lower electronic states, with an open shell's net spin held. A strained one starts from the unstrained structure and magnetic order, so another form may come lower under strain. Dipoles come from the stress less the perfect supercell's, averaged over the defect's own symmetry. Charged formation energies have Kumagai and Oba's correction, with r²SCAN's static permittivity and its slope in the strain. Their dipoles take the band edge's own slope, in place of the program's estimated offset.", "known_error": "Against measurements, and as a share of their mean size, HSE06 missed the volumes of 12 dopants in Si, Ge, GaAs and diamond by 20% on average, the pressure shifts of 16 levels in Si, Ge, GaAs and InP by 19%, and the traceless dipoles of 6 defects in Si and diamond by 26%, with every clear sign right. Most of those levels' shifts are largely the band's own. No other host was checked, and so no oxide or nitride.", "definitions": "Strain and stress are positive in tension. The conventional cell's a lies along x and its b in the plane of x and y, and tensors are listed as xx, yy, zz, yz, xz and xy. The elastic dipole is minus the formation energy's slope in the strain, with the atoms' chemical potentials fixed. The relaxation volume is that energy's slope in the pressure, where 1 Å³ is 6.24 meV/GPa. It's the crystal's change of volume at a fixed number of sites. An atom's listed neighbours are only its nearest, and may leave out bonds that are over about a tenth longer. So these volumes and the series leave out the new site that a vacancy's atom may take elsewhere, which its formation volume and enthalpy would include. A charged defect's values depend on where its electrons go, and have the Fermi level tied to the valence band's top unless they name the conduction band. Where a strain splits either edge, dipoles and slopes take its mean, while the series takes the highest valence state and the lowest conduction one. Under biaxial strain the crystal is a film on the named plane with a free face, and under uniaxial stress a bar along the named direction with free sides, both by linear elasticity. Slopes are for the printed orientation under each equivalent plane or direction. The series takes at each sign the one that lowers the energy most, as if the defect could turn. Each charge is oriented and turned by itself, so the difference of two charges' printed slopes needn't be a level's. The values hold only for the printed form and its copies under the host's symmetry. Any form on an unlike site or along an unlike bond wasn't strained, though it can lie close in energy and have slopes of the other sign.", "notes": ["All the methods share a supercell and k-point that needn't have the host's symmetry. Where an unpaired electron has nearly equal orbitals to choose from, that can pick one or turn the dipole.", "r²SCAN has no value for the charge +2, since its spin was shared out differently."], "host_crystal": {"space_group": "P4_2/mnm", "a_b_c_Å": {"HSE06": [4.755, 4.755, 3.188], "DD-r²SCAN": [4.721, 4.721, 3.172], "r²SCAN": [4.76, 4.76, 3.201], "HSEsol": [4.718, 4.718, 3.172]}, "volume_per_atom_Å3": {"HSE06": 12.01, "DD-r²SCAN": 11.78, "r²SCAN": 12.08, "HSEsol": 11.77}, "bulk_modulus_GPa": {"HSE06": 206, "DD-r²SCAN": 227, "r²SCAN": 203, "HSEsol": 220}, "elastic_constants_in_HSE06_GPa": {"C11": 259, "C12": 173, "C13": 155, "C33": 454, "C44": 101, "C66": 206}, "band_gap_eV": {"HSE06": 2.94, "DD-r²SCAN": 4.32, "r²SCAN": 1.78, "HSEsol": 3.08}, "gap_under_pressure_meV_per_GPa": {"HSE06": 55.0, "DD-r²SCAN": 53.7, "r²SCAN": 53.5, "HSEsol": 53.4, "G₀W₀": 69.0}, "dipole_to_add_per_unit_charge_for_the_conduction_band_in_HSE06_eV": [10.5, 10.5, 15.2, 0.0, 0.0, 0.0]}, "states": [{"charge": 2, "net_spin_μB": 1, "structure_in_HSE06": {"point_group_within_0.04_Å": "1", "in_words": "One Al has 5 O at 1.78 to 2.02 Å, and lies 0.38 Å from a site of Sn, which in the perfect crystal has 6 neighbours at a mean 2.06 Å. A site of O, which in the perfect crystal has 3 neighbours at a mean 2.06 Å, is empty, with 2 Sn at 2.29 to 2.32 Å and 1 Al at 2.39 Å from its middle. The largest moments, in μB, are 0.82 on O.", "nearest_atoms_Å": ["Al -0.59 0.59 -0.86", "O -1.30 1.30 -2.33", "O -1.17 1.17 0.78", "O 1.00 1.65 -0.75", "O -1.62 -1.02 -0.75", "O 0.51 -0.52 -2.14", "Sn -0.50 0.49 2.56", "Sn 2.22 -2.23 0.86"]}, "Bader_charges_and_volumes_in_HSE06": "Al +2.58 e and 3.8 Å³; the perfect host's O -1.32 e and 13.1 Å³; the perfect host's Sn +2.64 e and 9.8 Å³", "elastic_dipole_eV": {"HSE06": [-6.3, -6.0, -6.2, -0.6, 0.7, -14.8], "DD-r²SCAN": [-6.9, -6.7, -6.3, -0.5, 0.5, -15.7], "HSEsol": [-6.9, -6.9, -6.5, -0.7, 0.7, -14.4]}, "relaxation_volume_Å3": {"HSE06": -4.8, "DD-r²SCAN": -4.7, "HSEsol": -5.0}, "relaxation_volume_with_the_Fermi_level_at_the_conduction_band_Å3": {"HSE06": 12.8, "DD-r²SCAN": 12.5, "HSEsol": 12.1}, "slopes_of_the_formation_energy": {"meV_per_%_of_biaxial_strain": {"(0 0 1)": {"HSE06": 80, "DD-r²SCAN": 92, "HSEsol": 93}}, "meV_per_%_of_strain_under_uniaxial_stress": {"[1 0 0]": {"HSE06": 19, "DD-r²SCAN": 20, "HSEsol": 18}, "[0 1 0]": {"HSE06": 15, "DD-r²SCAN": 16, "HSEsol": 18}}}}, {"charge": 1, "net_spin_μB": 0, "structure_in_HSE06": {"point_group_within_0.1_Å": "mm2", "in_words": "One Al has 1 O at 1.77 Å and 4 O at 1.92 to 1.93 Å, and lies 0.35 Å from a site of Sn, which in the perfect crystal has 6 neighbours at a mean 2.06 Å. A site of O, which in the perfect crystal has 3 neighbours at a mean 2.06 Å, is empty, with 2 Sn at 2.28 Å and 1 Al at 2.41 Å from its middle.", "nearest_atoms_Å": ["Al -0.85 -0.85 0.00", "O -2.12 -2.09 0.00", "O -1.45 0.28 1.43", "O 0.29 -1.45 -1.43", "O 0.29 -1.45 1.43", "O -1.45 0.28 -1.43", "Sn 1.90 1.88 -1.74", "Sn 1.90 1.88 1.74"]}, "Bader_charges_and_volumes_in_HSE06": "Al +2.58 e and 3.8 Å³", "elastic_dipole_eV": {"HSE06": [-8.0, -8.0, -8.7, 0.0, 0.0, 12.4], "DD-r²SCAN": [-8.8, -8.8, -9.2, 0.0, 0.0, 12.4], "r²SCAN": [-8.4, -8.4, -8.9, 0.0, 0.0, 11.7], "HSEsol": [-8.5, -8.5, -8.9, 0.0, 0.0, 12.3]}, "relaxation_volume_Å3": {"HSE06": -6.3, "DD-r²SCAN": -6.3, "r²SCAN": -6.7, "HSEsol": -6.3}, "relaxation_volume_with_the_Fermi_level_at_the_conduction_band_Å3": {"HSE06": 2.5, "DD-r²SCAN": 2.3, "r²SCAN": 1.9, "HSEsol": 2.3}, "slopes_of_the_formation_energy": {"meV_per_%_of_biaxial_strain": {"(0 0 1)": {"HSE06": 100, "DD-r²SCAN": 112, "r²SCAN": 106, "HSEsol": 108}}, "meV_per_%_of_strain_under_uniaxial_stress": {"[1 0 0], [0 1 0]": {"HSE06": 21, "DD-r²SCAN": 22, "r²SCAN": 21, "HSEsol": 21}}}}], "levels": [{"transition": "(+2/+1)", "notes": ["These charges' lowest forms are different centres, on unlike sites, along unlike axes or with their parts exchanged. So this level and its shifts hold only if the defect can move from one to the other.", "In HSEsol it lies outside the gap."], "above_the_valence_band_eV": {"HSE06": 0.08, "DD-r²SCAN": 0.68, "HSEsol": -0.01}, "growth_of_its_distance_from_the_valence_band_meV_per_GPa": {"HSE06": -9, "DD-r²SCAN": -10, "HSEsol": -8}, "growth_of_its_distance_from_the_conduction_band_meV_per_GPa": {"HSE06": 64, "DD-r²SCAN": 63, "HSEsol": 61}}], "agreement_of_the_methods": "Each of the defect's volumes and slopes has 3 to 4 methods. Of the 11 that aren't close to zero, they agree on every sign, and their range is a median 9% of the largest size. They agree on the order of the charges' volumes.", "series_in_HSE06": {"hydrostatic_pressure": {"volume_change_%": [-1.5, 0.0, 1.5], "pressure_GPa": [3.22, 0.0, -2.96], "band_gap_eV": [3.117, 2.944, 2.778], "charge_+2": {"change_in_formation_energy_meV": [-103, 0, 80], "the_same_at_the_conduction_band_meV": [243, 0, -253], "mean_distance_from_Al_to_its_4_nearest_O_Å": [1.849, 1.86, 1.871], "mean_distance_from_an_empty_site_of_O_to_its_neighbours_Å": [2.313, 2.333, 2.353]}, "charge_+1": {"change_in_formation_energy_meV": [-132, 0, 112], "the_same_at_the_conduction_band_meV": [41, 0, -55], "mean_distance_from_Al_to_its_5_nearest_O_Å": [1.883, 1.894, 1.904], "mean_distance_from_an_empty_site_of_O_to_its_neighbours_Å": [2.303, 2.323, 2.343]}, "(+2/+1)_between_different_centres_above_the_valence_band_eV": [0.053, 0.082, 0.113]}, "biaxial_strain_on_(0 0 1)": {"strain_%": [-2.0, -1.0, 0.0, 1.0, 2.0], "stress_GPa": [-6.99, -3.38, 0.0, 3.14, 6.02], "volume_change_per_unit_strain": 1.32, "band_gap_eV": [3.184, 3.058, 2.944, 2.844, 2.76], "rise_of_the_valence_top_beyond_its_mean_slope_meV": [-8, -2, 0, -2, -9], "charge_+2": {"change_in_formation_energy_meV": [-228, -94, 0, 56, 73], "the_same_at_the_conduction_band_meV": [252, 133, 0, -144, -296], "mean_distance_from_Al_to_its_4_nearest_O_Å": [1.84, 1.85, 1.86, 1.871, 1.883], "mean_distance_from_an_empty_site_of_O_to_its_neighbours_Å": [2.3, 2.316, 2.333, 2.349, 2.366]}, "charge_+1": {"change_in_formation_energy_meV": [-258, -114, 0, 86, 143], "the_same_at_the_conduction_band_meV": [-18, -1, 0, -14, -42], "mean_distance_from_Al_to_its_5_nearest_O_Å": [1.884, 1.889, 1.894, 1.898, 1.902], "mean_distance_from_an_empty_site_of_O_to_its_neighbours_Å": [2.291, 2.307, 2.323, 2.338, 2.352]}, "(+2/+1)_between_different_centres_above_the_valence_band_eV": [0.051, 0.061, 0.082, 0.111, 0.152]}, "uniaxial_stress_along_[1 0 0]_unless_another_is_named": {"strain_%": [-1.0, 0.0, 1.0], "stress_GPa": [-1.34, 0.0, 1.36], "volume_change_per_unit_strain": 0.27, "band_gap_eV": [2.968, 2.944, 2.923], "charge_+2": {"direction": ["[1 0 0]", null, "[0 1 0]"], "change_in_formation_energy_meV": [-26, 0, 6], "the_same_at_the_conduction_band_meV": [22, 0, -36], "mean_distance_from_Al_to_its_4_nearest_O_Å": [1.858, 1.86, 1.862], "mean_distance_from_an_empty_site_of_O_to_its_neighbours_Å": [2.33, 2.333, 2.337]}, "charge_+1": {"change_in_formation_energy_meV": [-25, 0, 16], "the_same_at_the_conduction_band_meV": [-1, 0, -5], "mean_distance_from_Al_to_its_5_nearest_O_Å": [1.893, 1.894, 1.895], "mean_distance_from_an_empty_site_of_O_to_its_neighbours_Å": [2.32, 2.323, 2.327]}, "(+2/+1)_between_different_centres_above_the_valence_band_eV": [0.083, 0.082, 0.091]}}, "run_times": ["HSE06 relaxation and search for lower states of the perfect supercell, in the DFT code (120 atoms): 27 s on one H200.", "HSE06 relaxation and search for lower states, in the DFT code, 2 runs (119 atoms): 29 s each on one H100.", "HSE06 relaxations and searches for lower states under strain of the perfect supercell, in the DFT code, 3 runs (120 atoms): 38 to 43 s each on one H200.", "HSE06 relaxations and searches for lower states under strain of the perfect supercell, in the DFT code (120 atoms): 67 s on one H100.", "HSE06 relaxations and searches for lower states under strain, in the DFT code, 2 runs (119 atoms): 147 to 199 s each on one H100.", "DD-r²SCAN relaxation and search for lower states of the perfect supercell, in the DFT code (120 atoms): 31 s on one H200.", "DD-r²SCAN relaxation and search for lower states, in the DFT code, 2 runs (119 atoms): 33 s each on one H100.", "r²SCAN relaxation and search for lower states of the perfect supercell, in the DFT code (120 atoms): 69 s on 8 vCPUs (AMD EPYC).", "r²SCAN relaxation and search for lower states, in the DFT code, 2 runs (119 atoms): 183 to 568 s each on 8 vCPUs (Intel Xeon).", "HSEsol relaxation and search for lower states of the perfect supercell, in the DFT code (120 atoms): 30 s on one H200.", "HSEsol relaxation and search for lower states, in the DFT code, 2 runs (119 atoms): 32 to 43 s each on one H100."]}